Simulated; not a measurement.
{"material": "P6₃/mmc MnAs(10-10) on I-42d MgSiAs₂(100)", "family": "metals on semiconductors and insulators", "design": {"substrate": "MgSiAs2", "film": "MnAs", "fit": 1}, "method": "One abrupt interface between two stoichiometric slabs in vacuum, at 0 K, with the film strained to the substrate. Indices are on the axes of each space group's standard setting. Each crystal was relaxed beforehand in r²SCAN+rVV10 in VASP. The learned potential PET-MAD ranked its faces and endings, and with D3 chose the arrangement, and but for magnetic metals and some other magnets set the film's thinning and inner displacements and each slab's far face, which DFT holds as they are. r²SCAN+rVV10 in our DFT code (PAW, 480 eV, dipole correction) relaxed up to 6 Å on each side of the interface, and the same atoms of each slab alone, for up to three pairs of endings. The values are those of the pair with the highest work of separation less the cost of its two cuts, which is the potential's less what the bare slabs gain in DFT. Band edges are those of the unstrained bulk crystals in HSE06, plus any spin–orbit shift from r²SCAN in VASP, lined up by the atoms' potentials in each slab's middle, and followed to the interface along any field there.", "check_against_measurements": {"summary": "The barriers were compared with published measurements on 249 pairs, whatever face was measured and with a pair's two barriers related by its measured gap, and were 0.45 eV off for electrons and 0.53 for holes (root mean square), with the largest misses on wide gaps. Their differences between two substrates under one metal beat predicting none, though for electrons only narrowly without the gaps of over 5 eV, but those between two metals on one substrate didn't: they were 0.44 eV off against 0.38, though 70% of those measured at 0.2 eV or more had the right sign. The works were compared with those of 62 pairs, mostly from liquid drops on ceramics or glass and then raised by 28% (the median by which the solid metals' calculated surface energies exceed their liquids' measured surface tensions), and were 0.76 J/m² too high on average, most of all on nitrides, SiC and diamond, and their differences were worse than predicting none (1.04 against 0.54 J/m²). The dipole is unchecked. Where two metals' barriers were calculated to differ by 0.65 eV or more, the measured difference was typically a third of that, so a ranking of metals is the calculation's, and may not hold in real contacts. The 25 electron barriers that were calculated at 0.6 eV or less, with 1.5 eV or more for holes, were 0.5 eV too low on average. About a fifth of the library was added after this comparison: most of its magnets, ordered alloys and semimetals, every crystal of over 24 atoms, and those with Pr, Nd or a noble gas. Eleven electron barriers with those metals, seven of them Cr's, were then 0.77 eV off, or 0.43 without Cr on BN, which was 2.2 eV too low. Three more were stopped unfinished.", "properties": {"electron barrier": {"bar": "missed, with an error in a change of substrate of 0.63 eV, against a bar of 0.40 and 1.31 for predicting no change", "least_change_taken_as_resolved": "0.65 eV"}, "hole barrier": {"bar": "missed, with an error in a change of substrate of 0.80 eV, against a bar of 0.40 and 1.71 for predicting no change", "least_change_taken_as_resolved": "0.8 eV"}}, "failed": {"a barrier's change between two metals on one substrate": "an error of 0.44 eV, against a bar of 0.40 and 0.38 for predicting no change", "work of separation": "an error in a change of 1.04 J/m², against a bar of 0.45 and 0.54 for predicting no change"}}, "warnings": ["r²SCAN often makes a magnetic metal's moments too large, as it may MnAs's.", "Nothing tests how far the two crystals would react in time, or whether this interface could be grown. Other faces, endings or oxygen contents can give very different values."], "caution": "Some of these results are doubtful; see the notes after them.", "substrate": {"formula": "MgSiAs2", "space_group": "I-42d", "lattice_lengths_A": [5.901, 5.901, 10.67], "face": "(100)", "cells_in_the_ending": 1, "outer_planes_before_relaxing": "As₂, Mg₂Si₂ at 1.5 Å, As₃ at 2.9 Å (the cut goes through a plane of As₄, and leaves it partly filled, with As₂)", "on_the_relaxed_bare_face": "each element's outermost atom lies at a depth of 0.0 Å for As, 1.6 Å for Si and 1.7 Å for Mg", "hse06_gap_eV": 1.76, "r2scan_rvv10_gap_without_spin_orbit_coupling_eV": 1.47, "spin_orbit_coupling_included": true, "bare_ionisation_energy_eV": 5.53, "bare_electron_affinity_eV": 3.77}, "film": {"formula": "MnAs", "space_group": "P6_3/mmc", "lattice_lengths_A": [3.736, 3.736, 5.686], "face": "(10-10)", "cells_in_the_ending": 1, "outer_planes_before_relaxing": "As, Mn₂ at 1.1 Å, As at 2.2 Å", "on_the_relaxed_bare_face": "each element's outermost atom lies at a depth of 0.0 Å for As and 1.2 Å for Mn", "note": "The lattice lengths are the unstrained crystal's, and the bare levels the strained film's.", "bare_work_function_eV": 4.88}, "fit": "3 cells of MnAs(10-10) on 1 of MgSiAs₂(100), with [0001] along [010], in 63.0 Å² and 112 atoms; the film is strained by +3.8% and −4.8% in the plane and +0.6% along its normal", "values": {"electron_barrier_eV": 0.97, "hole_barrier_eV": 0.78, "work_of_separation_J_per_m2": 1.15, "shortest_distance_across_A": 2.38, "interface_dipole_eV": 0.14}, "standard_errors": {}, "definitions": {"electron_barrier_eV": "The substrate's conduction edge less the Fermi level.", "hole_barrier_eV": "The Fermi level less the substrate's valence edge.", "work_of_separation_J_per_m2": "The energy to part the interface into two relaxed slabs, with the film still strained.", "shortest_distance_across_A": "The shortest distance between an atom of the substrate and one of the film.", "interface_dipole_eV": "How far joining raises the film's levels against the substrate's, from where a common vacuum level puts them."}, "search": ["the learned potential PET-MAD, with D3's dispersion, relaxed 32 placings of 2 pairs of endings, and has a work of separation of 1.76 J/m² for this one", "MgSiAs₂ ends, before relaxing and in one cell of its face, in As₂, Mg₂Si₂ at 1.5 Å, As₃ at 2.9 Å (the cut goes through a plane of As₄, and leaves it partly filled, with As₂)", "MnAs ends, before relaxing and in one cell of its face, in As, Mn₂ at 1.1 Å, As at 2.2 Å", "the potential has no spin, and was given V in place of Mn", "in the search, magnetic MnAs kept its bulk's structure throughout"], "other_endings": ["in the same DFT with MgSiAs₂ ending in MgSi, As₃ at 1.4 Å, As at 1.7 Å, Mg₂Si₂ at 3.0 Å (the cut goes through a plane of Mg₂Si₂, and leaves it partly filled, with MgSi), which ranks 0.32 J/m² behind: electron barrier 0.84 eV, hole barrier 0.92 eV, dipole +0.48 eV and work of separation 0.91 J/m², with a bare ionisation energy of 5.32 eV for MgSiAs₂ and As–As nearest across (its joined cell's furthest atom, of Si, moved 1.11 Å; less sure, for a rearranged bare slab)"], "bonding": "shortest distance across 2.38 Å (As–Si, the film's atom first); contacts within 1.17 times their covalent radii and 0.7 Å of both atoms' shortest: As–Si 1.6 per nm² at 2.38 Å, Mn–As 6.4 per nm² at 2.49–2.74 Å, As–Mg 3.2 per nm² at 2.73–2.82 Å, Mn–Mg 3.2 per nm² at 3.08–3.24 Å", "magnetism": ["bulk MnAs is ferromagnetic, with 3.8 µB on Mn and 3.6 µB for each formula unit, which came lowest from 6 collinear starts in VASP's r²SCAN before it was relaxed, by 61 meV for each magnetic atom; longer and non-collinear orders weren't tried, and the real crystal's may differ", "in our DFT code's spheres, which differ from VASP's, its magnetic atoms nearest the interface have 3.5 to 3.9 µB on Mn, against 3.8 µB on Mn at the bare face; inside the slab they have 3.7 µB on Mn", "with spins started as in the bulk, the joined cell has 88.0 µB, and its parts 89.3"], "moments_of_the_structures_atoms_bohr_magnetons": [-0.0, -0.0, -0.0, 0.0, -0.0, -0.0, -0.0, -0.0, -0.0, -0.0, 0.0, 0.0, 0.0, 0.0, -0.0, -0.0, -0.0, 0.0, 0.0, -0.0, 0.0, 0.0, 0.0, -0.0, -0.0, -0.0, -0.0, -0.0, 0.0, 0.0, 0.0, -0.0, 0.0, -0.0, 0.0, 0.0, -0.0, -0.0, -0.0, -0.0, -0.0, 0.0, 0.0, -0.0, -0.0, -0.0, -0.0, 0.0, -0.0, 0.0, 0.0, -0.01, 0.0, 0.0, 0.0, -0.02, -0.0, 0.0, 0.01, -0.04, 0.04, 0.01, -0.06, -0.1, -0.22, 3.84, 3.84, -0.15, -0.17, 3.67, 3.67, -0.16, -0.16, 3.7, 3.66, -0.16, -0.15, 3.6, 3.69, -0.14, -0.22, 3.84, 3.84, -0.15, -0.17, 3.68, 3.68, -0.15, -0.15, 3.69, 3.66, -0.15, -0.18, 3.49, 3.72, -0.17, -0.22, 3.84, 3.84, -0.15, -0.17, 3.68, 3.68, -0.16, -0.15, 3.68, 3.69, -0.16, -0.16, 3.87, 3.58, -0.09], "structure": {"cell_A": [[5.901, 0.0, 0.0], [0.0, 10.67, 0.0], [0.0, 0.0, 50.4]], "symbols": "As As Mg Mg Si Si As As As As Mg Mg Si Si As As As As Mg Mg Si Si As As As As Mg Mg Si Si As As As As Mg Mg Si Si As As As As Mg Mg Si Si As As As As Mg Mg Si Si As As As As Mg Mg Si Si As As As Mn Mn As As Mn Mn As As Mn Mn As As Mn Mn As As Mn Mn As As Mn Mn As As Mn Mn As As Mn Mn As As Mn Mn As As Mn Mn As As Mn Mn As As Mn Mn As", "substrate_atoms": 64, "positions_from_the_learned_potential_A": [[1.78, 7.58, 7.08], [3.78, 9.16, 7.34], [2.56, 5.86, 8.84], [0.6, 1.8, 9.02], [2.55, 0.05, 8.71], [5.88, 8.21, 8.65], [1.26, 9.43, 10.21], [4.12, 1.33, 9.99], [4.72, 6.59, 9.99], [1.46, 3.97, 10.28], [5.72, 0.16, 11.74], [3.0, 7.98, 11.57], [5.89, 5.32, 11.58], [2.98, 2.68, 11.57], [4.43, 4.0, 12.86], [1.26, 6.67, 13.07], [1.69, 1.33, 13.07], [4.43, 9.34, 13.28], [2.95, 5.33, 14.55], [0.0, 2.67, 14.55], [2.95, 0.0, 14.55], [0.0, 8.0, 14.55], [1.48, 9.34, 15.81], [4.21, 1.33, 16.02], [4.64, 6.67, 16.02], [1.48, 4.0, 16.24], [0.0, 0.0, 17.5], [2.95, 8.0, 17.5], [0.0, 5.33, 17.5], [2.95, 2.67, 17.5], [4.43, 4.0, 18.76], [1.26, 6.67, 18.97], [1.69, 1.33, 18.97], [4.43, 9.34, 19.19], [2.95, 5.33, 20.45], [0.0, 2.67, 20.45], [2.95, 0.0, 20.45], [0.0, 8.0, 20.45], [1.48, 9.34, 21.71], [4.21, 1.33, 21.92], [4.64, 6.67, 21.92], [1.48, 4.0, 22.14], [0.0, 0.0, 23.4], [2.95, 8.0, 23.4], [0.0, 5.33, 23.4], [2.95, 2.67, 23.4], [4.43, 4.0, 24.66], [1.26, 6.67, 24.87], [1.69, 1.33, 24.87], [4.46, 9.27, 25.07], [2.95, 5.36, 26.44], [0.08, 2.76, 26.19], [2.97, 10.61, 26.3], [0.04, 8.02, 26.42], [1.53, 9.35, 27.73], [4.36, 1.37, 27.5], [4.6, 6.8, 27.99], [1.39, 3.85, 28.05], [0.08, 0.31, 29.33], [3.1, 8.31, 29.73], [5.71, 5.14, 29.25], [2.96, 2.28, 29.13], [3.88, 4.02, 30.38], [3.44, 0.26, 30.45], [3.63, 7.45, 43.32], [2.15, 9.23, 42.23], [5.1, 9.23, 42.23], [0.68, 0.34, 41.15], [3.63, 9.23, 40.06], [2.15, 7.45, 38.98], [5.1, 7.45, 38.98], [0.68, 9.23, 37.9], [3.63, 7.45, 36.81], [2.15, 9.23, 35.73], [5.1, 9.23, 35.73], [0.68, 0.34, 34.64], [3.63, 9.23, 33.56], [2.15, 7.45, 32.47], [5.1, 7.45, 32.47], [0.68, 9.23, 31.39], [3.63, 0.34, 43.32], [2.15, 2.12, 42.23], [5.1, 2.12, 42.23], [0.68, 3.9, 41.15], [3.63, 2.12, 40.06], [2.15, 0.34, 38.98], [5.1, 0.34, 38.98], [0.68, 2.12, 37.9], [3.63, 0.34, 36.81], [2.15, 2.12, 35.73], [5.1, 2.12, 35.73], [0.68, 3.9, 34.64], [3.63, 2.12, 33.56], [2.15, 0.34, 32.47], [5.1, 0.34, 32.47], [0.68, 2.12, 31.39], [3.63, 3.9, 43.32], [2.15, 5.67, 42.23], [5.1, 5.67, 42.23], [0.68, 7.45, 41.15], [3.63, 5.67, 40.06], [2.15, 3.9, 38.98], [5.1, 3.9, 38.98], [0.68, 5.67, 37.9], [3.63, 3.9, 36.81], [2.15, 5.67, 35.73], [5.1, 5.67, 35.73], [0.68, 7.45, 34.64], [3.63, 5.67, 33.56], [2.15, 3.9, 32.47], [5.1, 3.9, 32.47], [0.68, 5.67, 31.39]], "relaxed_positions_A": [[1.78, 7.58, 7.08], [3.78, 9.16, 7.34], [2.56, 5.86, 8.84], [0.6, 1.8, 9.02], [2.55, 0.05, 8.71], [5.88, 8.21, 8.65], [1.26, 9.43, 10.21], [4.12, 1.33, 9.99], [4.72, 6.59, 9.99], [1.46, 3.97, 10.28], [5.72, 0.16, 11.74], [3.0, 7.98, 11.57], [5.89, 5.32, 11.58], [2.98, 2.68, 11.57], [4.43, 4.0, 12.86], [1.26, 6.67, 13.07], [1.69, 1.33, 13.07], [4.43, 9.34, 13.28], [2.95, 5.33, 14.55], [0.0, 2.67, 14.55], [2.95, 0.0, 14.55], [0.0, 8.0, 14.55], [1.48, 9.34, 15.81], [4.21, 1.33, 16.02], [4.64, 6.67, 16.02], [1.48, 4.0, 16.24], [0.0, 0.0, 17.5], [2.95, 8.0, 17.5], [0.0, 5.33, 17.5], [2.95, 2.67, 17.5], [4.43, 4.0, 18.76], [1.26, 6.67, 18.97], [1.69, 1.33, 18.97], [4.43, 9.34, 19.19], [2.95, 5.33, 20.45], [0.0, 2.67, 20.45], [2.95, 0.0, 20.45], [0.0, 8.0, 20.45], [1.48, 9.34, 21.71], [4.21, 1.33, 21.92], [4.64, 6.67, 21.92], [1.48, 4.0, 22.14], [0.0, 0.0, 23.4], [2.95, 8.0, 23.4], [0.0, 5.33, 23.4], [2.95, 2.67, 23.4], [4.43, 4.0, 24.66], [1.26, 6.67, 24.87], [1.69, 1.33, 24.87], [4.46, 9.28, 25.06], [2.99, 5.4, 26.44], [0.09, 2.76, 26.22], [2.98, 10.61, 26.3], [0.03, 8.02, 26.39], [1.53, 9.34, 27.68], [4.37, 1.33, 27.56], [4.64, 6.83, 28.0], [1.49, 3.87, 28.05], [0.09, 0.22, 29.34], [3.04, 8.33, 29.71], [5.82, 5.18, 29.25], [3.04, 2.36, 29.19], [3.94, 4.18, 30.35], [3.28, 0.32, 30.46], [3.58, 7.48, 43.35], [2.1, 9.26, 42.27], [5.05, 9.26, 42.27], [0.63, 0.37, 41.18], [3.58, 9.26, 40.1], [2.1, 7.48, 39.01], [5.05, 7.48, 39.01], [0.63, 9.26, 37.93], [3.58, 7.48, 36.85], [2.1, 9.27, 35.75], [5.06, 9.25, 35.77], [0.57, 0.37, 34.66], [3.6, 9.29, 33.6], [2.12, 7.54, 32.54], [4.99, 7.51, 32.5], [0.62, 9.17, 31.39], [3.58, 0.37, 43.35], [2.1, 2.15, 42.27], [5.05, 2.15, 42.27], [0.63, 3.93, 41.18], [3.58, 2.15, 40.1], [2.1, 0.37, 39.01], [5.05, 0.37, 39.01], [0.63, 2.15, 37.93], [3.58, 0.37, 36.85], [2.09, 2.14, 35.76], [5.05, 2.17, 35.77], [0.65, 3.92, 34.64], [3.56, 2.15, 33.61], [2.01, 0.35, 32.6], [5.02, 0.41, 32.43], [0.64, 2.12, 31.35], [3.58, 3.93, 43.35], [2.1, 5.7, 42.27], [5.05, 5.7, 42.27], [0.63, 7.48, 41.18], [3.58, 5.7, 40.1], [2.1, 3.93, 39.01], [5.05, 3.93, 39.01], [0.63, 5.7, 37.93], [3.58, 3.93, 36.85], [2.1, 5.71, 35.75], [5.06, 5.7, 35.75], [0.63, 7.48, 34.66], [3.57, 5.71, 33.59], [2.14, 3.93, 32.4], [5.12, 3.87, 32.53], [0.64, 5.79, 31.44]], "largest_force_eV_per_A": 0.05}, "notes_on_the_results": {"known_limit": "Against measurements of liquid metals on crystals with a gap, this method's works of separation did worse than predicting no change. They are those of ideal, clean faces, and can be many times the measured ones, above all on diamond, SiC and nitrides. Our DFT code often warns that a k-mesh, which is shifted off Γ, lacks the crystal's symmetry. For 107 bulk crystals with that warning, the HSE06 gaps were within 0.1 eV of VASP's. Its effect on the slabs is untested. ", "warnings": ["MgSiAs₂'s bare levels, and so the dipole, are those of its partly filled plane, and may be far from a real surface's. So may the line-up, where the crystals hardly bond.", "The joined cell has rearranged, moving an atom of As in MgSiAs₂ by 1.9 Å, and another search could end elsewhere."]}, "run_times": ["structure search with the learned potential PET-MAD and D3 (112 atoms): 308 s on 16 vCPUs (AMD EPYC).", "r²SCAN+rVV10 potentials and edges of a bulk crystal in our DFT code (8 atoms): 14 s on 16 vCPUs (Intel Xeon).", "HSE06 band edges of a bulk crystal in our DFT code (8 atoms): 16 s on 16 vCPUs (AMD EPYC).", "r²SCAN+rVV10 relaxation of a slab in our DFT code, 5 runs (48 to 112 atoms): 81 to 1,771 s each on 16 vCPUs (AMD EPYC).", "r²SCAN+rVV10 single point of a slab in our DFT code, 2 runs (112 atoms): 511 to 581 s each on 60 vCPUs (Intel Xeon).", "r²SCAN+rVV10 single point of a slab in our DFT code, 3 runs (48 to 64 atoms): 72 to 90 s each on 16 vCPUs (AMD EPYC)."]}